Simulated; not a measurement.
{"material": "Pmc2₁ InGaN₂(010) [wurtzite (10-10)] on Pnma LaRhO₃(110)", "family": "junctions of semiconductors and insulators", "design": {"substrate": "LaRhO3", "film": "InGaN2", "fit": 1}, "method": "One abrupt interface between two stoichiometric slabs in vacuum, at 0 K, with the film strained to the substrate. Indices are on the axes of each space group's standard setting. Each crystal was relaxed beforehand in r²SCAN+rVV10 in VASP. The learned potential PET-MAD ranked its faces and endings, and with D3 chose the arrangement, and but for magnetic metals and some other magnets set the film's thinning and inner displacements and each slab's far face, which DFT holds as they are. r²SCAN+rVV10 in our DFT code (PAW, 480 eV, dipole correction) relaxed up to 6 Å on each side of the interface, and the same atoms of each slab alone, for up to three pairs of endings. The values are those of the pair with the highest work of separation less the cost of its two cuts, which is the potential's less what the bare slabs gain in DFT. Band edges are those of the unstrained bulk crystals in HSE06, plus any spin–orbit shift from r²SCAN in VASP, lined up by the atoms' potentials in each slab's middle, and followed to the interface along any field there.", "check_against_measurements": {"summary": "The valence offsets were compared with published measurements on 103 pairs, whatever face was measured, and the conduction offsets on 40, many of them derived from measured gaps. They were 0.91 and 0.93 eV off (root mean square). Half of the valence offsets were within 0.38 eV, but 19 missed by over 1 eV, and the worst by 3.9 eV. Sorted afterwards, those with a face that is said to be made neutral by a partly filled plane, or with a warning of a field, did no better than predicting no change, and those with a gap of over 6 eV were about 1.2 eV off. The work and the dipole are unchecked. About a fifth of the library was added after this comparison: most of its magnets, ordered alloys and semimetals, every crystal of over 24 atoms, and those with Pr, Nd or a noble gas.", "properties": {"valence offset": {"bar": "missed, with a mean error in a change of 0.92 eV, against a bar of 0.35 and 1.76 for predicting no change", "least_change_taken_as_resolved": "0.95 eV"}, "conduction offset": {"bar": "missed, with a mean error in a change of 0.70 eV, against a bar of 0.35 and 1.42 for predicting no change", "least_change_taken_as_resolved": "0.95 eV"}}}, "warnings": ["Under this face, InGaN₂'s ordered cell has planes with unlike shares of In and Ga, where a random alloy's are alike. So its bare levels and the values belong to this ordering and ending, and needn't be the alloy's.", "InGaN₂ is a small ordered cell, which stands for a crystal whose mixed atoms are usually disordered. Its gap and band edges may differ from a random one's by a few tenths of an eV.", "Nothing tests how far the two crystals would react in time, or whether this interface could be grown. Other faces, endings or oxygen contents can give very different values."], "caution": "Some of these results are doubtful; see the notes after them.", "substrate": {"formula": "LaRhO3", "space_group": "Pnma", "lattice_lengths_A": [5.721, 7.881, 5.514], "face": "(110)", "cells_in_the_ending": 1, "outer_planes_before_relaxing": "Rh, LaO at 0.8 Å, O₄ at 1.2 Å, LaO at 1.5 Å (the cut goes through a plane of Rh₂, and leaves it partly filled, with Rh)", "on_the_relaxed_bare_face": "each element's outermost atom lies at a depth of 0.0 Å for Rh, 0.2 Å for O and 0.3 Å for La", "hse06_gap_eV": 2.15, "r2scan_rvv10_gap_without_spin_orbit_coupling_eV": 0.87, "spin_orbit_coupling_included": true, "bare_ionisation_energy_eV": 4.74, "bare_electron_affinity_eV": 2.59}, "film": {"formula": "InGaN2", "space_group": "Pmc2_1", "lattice_lengths_A": [3.341, 5.848, 5.45], "face": "(010)", "cells_in_the_ending": 1, "outer_planes_before_relaxing": "InN, GaN at 1.0 Å, GaN at 2.8 Å", "on_the_relaxed_bare_face": "each element's outermost atom lies at a depth of 0.0 Å for N, 0.2 Å for In and 0.9 Å for Ga", "note": "The lattice lengths are the unstrained crystal's, and the bare levels the strained film's.", "hse06_gap_eV": 1.59, "r2scan_rvv10_gap_without_spin_orbit_coupling_eV": 0.82, "spin_orbit_coupling_included": true, "bare_ionisation_energy_eV": 5.88, "bare_electron_affinity_eV": 4.28}, "fit": "3 cells of InGaN₂(010) on 1 of LaRhO₃(110), with [001] along [001], in 53.7 Å² and 196 atoms; the film is strained by +1.2% and −2.8% in the plane and +0.8% along its normal", "values": {"valence_offset_eV": 0.0, "conduction_offset_eV": -0.55, "work_of_separation_J_per_m2": 1.97, "shortest_distance_across_A": 1.85, "interface_dipole_eV": 1.14, "alignment": "between types I and II, as the two valence edges are nearly level"}, "standard_errors": {"valence_offset_eV": 0.16, "conduction_offset_eV": 0.16, "interface_dipole_eV": 0.23, "shortest_distance_across_A": 0.02}, "definitions": {"valence_offset_eV": "The film's valence edge less the substrate's.", "conduction_offset_eV": "The film's conduction edge less the substrate's.", "work_of_separation_J_per_m2": "The energy to part the interface into two relaxed slabs, with the film still strained.", "shortest_distance_across_A": "The shortest distance between an atom of the substrate and one of the film.", "interface_dipole_eV": "How far joining raises the film's levels against the substrate's, from where a common vacuum level puts them.", "standard_errors": "Rough allowances for tied endings, a field in a slab, charge in r²SCAN's bands or a semimetal's gap on the k-mesh. They aren't statistical, and leave out the method's own error."}, "search": ["the learned potential PET-MAD, with D3's dispersion, relaxed 32 placings of 2 pairs of endings, and has a work of separation of 1.99 J/m² for this one", "LaRhO₃ ends, before relaxing and in one cell of its face, in Rh, LaO at 0.8 Å, O₄ at 1.2 Å, LaO at 1.5 Å (the cut goes through a plane of Rh₂, and leaves it partly filled, with Rh)", "InGaN₂ ends, before relaxing and in one cell of its face, in InN, GaN at 1.0 Å, GaN at 2.8 Å", "InGaN₂'s indices are on its ordered cell's axes, and its (010) is the (10-10) face of its parent wurtzite"], "other_endings": ["in the same DFT with InGaN₂ ending in GaN, InN at 1.0 Å, which ranks 0.03 J/m² behind: valence offset −0.31 eV, conduction offset −0.87 eV, dipole +1.59 eV and work of separation 1.98 J/m², with a bare ionisation energy of 6.64 eV for InGaN₂ and Ga–O nearest across (its joined cell's furthest atom, of La, moved 0.42 Å)", "another pair of endings ties with the first, in this ranking or in the potential's alone, so its values could have come first"], "bonding": "shortest distance across 1.85 Å (N–Rh, the film's atom first); contacts within 1.17 times their covalent radii and 0.7 Å of both atoms' shortest: N–Rh 3.7 per nm² at 1.85–2.37 Å, In–O 7.4 per nm² at 2.16–2.33 Å, N–La 3.7 per nm² at 2.63–2.78 Å", "structure": {"cell_A": [[5.514, 0.0, 0.0], [0.0, 9.739, 0.0], [0.0, 0.0, 60.48]], "symbols": "Rh O La O O O O La O Rh Rh O La O O O O La O Rh Rh O La O O O O La O Rh Rh O La O O O O La O Rh Rh O La O O O O La O Rh Rh O La O O O O La O Rh Rh O La O O O O La O Rh Rh O La O O O O La O Rh Rh O La O O O O La O Rh Rh O La O O O O La O Rh In N Ga N N Ga N In In N Ga N N Ga N In In N Ga N N Ga N In In N Ga N N Ga N In In N Ga N N Ga N In In N Ga N N Ga N In In N Ga N N Ga N In In N Ga N N Ga N In In N Ga N N Ga N In In N Ga N N Ga N In In N Ga N N Ga N In In N Ga N N Ga N In", "substrate_atoms": 100, "positions_from_the_learned_potential_A": [[0.21, 6.91, 7.66], [1.54, 5.68, 7.67], [5.51, 3.32, 8.05], [0.37, 8.79, 7.83], [1.34, 1.52, 8.26], [4.05, 1.09, 8.27], [3.32, 3.77, 8.31], [2.81, 8.91, 8.45], [4.05, 6.74, 8.55], [2.7, 5.4, 9.26], [0.07, 0.42, 9.29], [1.06, 4.32, 9.94], [2.74, 2.34, 10.14], [2.1, 7.17, 10.24], [1.75, 0.13, 10.47], [4.41, 8.94, 10.5], [5.1, 2.09, 10.46], [5.36, 6.79, 10.73], [3.85, 4.76, 10.91], [0.02, 3.71, 11.61], [2.74, 8.56, 11.61], [1.68, 2.71, 12.3], [0.08, 0.63, 12.48], [0.54, 5.37, 12.66], [1.08, 8.22, 12.77], [3.83, 7.25, 12.77], [3.29, 0.35, 12.87], [2.84, 5.09, 13.05], [4.44, 3.01, 13.23], [2.76, 2.02, 13.92], [0.0, 6.89, 13.92], [1.08, 1.03, 14.62], [2.67, 8.69, 14.8], [2.22, 3.69, 14.98], [1.68, 6.54, 15.08], [4.44, 5.57, 15.08], [4.98, 8.41, 15.19], [5.43, 3.41, 15.36], [3.83, 1.33, 15.54], [0.0, 0.34, 16.24], [2.76, 5.21, 16.24], [1.68, 9.09, 16.94], [0.08, 7.01, 17.11], [0.54, 2.01, 17.29], [1.08, 4.86, 17.39], [3.83, 3.89, 17.4], [3.29, 6.73, 17.5], [2.84, 1.73, 17.68], [4.44, 9.39, 17.86], [2.76, 8.4, 18.55], [0.0, 3.53, 18.55], [1.08, 7.41, 19.25], [2.67, 5.33, 19.43], [2.22, 0.33, 19.6], [1.68, 3.17, 19.71], [4.44, 2.21, 19.71], [4.98, 5.05, 19.82], [5.43, 0.05, 19.99], [3.83, 7.71, 20.17], [0.0, 6.72, 20.87], [2.76, 1.85, 20.87], [1.68, 5.73, 21.57], [0.08, 3.65, 21.74], [0.54, 8.39, 21.92], [1.08, 1.49, 22.02], [3.83, 0.53, 22.03], [3.29, 3.37, 22.13], [2.84, 8.11, 22.31], [4.44, 6.03, 22.48], [2.76, 5.04, 23.18], [0.0, 0.17, 23.18], [1.08, 4.05, 23.88], [2.67, 1.97, 24.06], [2.22, 6.71, 24.23], [1.68, 9.55, 24.34], [4.44, 8.59, 24.34], [4.97, 1.7, 24.42], [5.43, 6.43, 24.66], [3.85, 4.33, 24.78], [0.02, 3.34, 25.47], [2.75, 8.22, 25.56], [1.65, 2.24, 26.16], [0.03, 0.23, 26.33], [0.53, 5.04, 26.53], [1.03, 7.86, 26.68], [3.85, 6.9, 26.64], [3.29, 9.59, 26.97], [2.88, 4.81, 26.92], [4.41, 2.59, 27.0], [2.72, 1.61, 27.81], [5.46, 6.47, 27.94], [1.07, 0.7, 28.46], [2.28, 8.37, 28.84], [2.18, 3.34, 28.58], [1.71, 6.06, 28.81], [4.54, 5.1, 29.04], [4.63, 7.72, 29.48], [5.48, 2.79, 28.99], [3.84, 1.15, 29.58], [1.99, 4.58, 30.1], [1.15, 2.69, 52.56], [4.64, 2.69, 52.82], [4.11, 4.31, 51.94], [2.18, 4.31, 51.72], [4.94, 4.31, 50.1], [1.35, 4.31, 49.91], [1.96, 2.69, 49.02], [4.14, 2.69, 48.99], [1.36, 2.69, 46.95], [4.7, 2.69, 46.9], [4.12, 4.31, 45.96], [2.18, 4.31, 45.84], [4.93, 4.31, 44.19], [1.37, 4.31, 44.08], [1.95, 2.69, 43.14], [4.12, 2.69, 43.08], [1.36, 2.69, 41.06], [4.7, 2.69, 41.01], [4.12, 4.31, 40.06], [2.18, 4.31, 39.95], [4.93, 4.31, 38.3], [1.37, 4.31, 38.19], [1.95, 2.69, 37.25], [4.12, 2.69, 37.19], [1.34, 2.63, 35.19], [4.69, 2.68, 35.1], [4.08, 4.35, 34.2], [2.14, 4.3, 34.21], [4.83, 4.34, 32.4], [1.23, 4.32, 32.54], [1.78, 2.84, 31.41], [3.84, 2.6, 31.6], [1.15, 5.93, 52.56], [4.64, 5.93, 52.82], [4.11, 7.56, 51.94], [2.18, 7.56, 51.72], [4.94, 7.56, 50.1], [1.35, 7.56, 49.91], [1.96, 5.93, 49.02], [4.14, 5.93, 48.99], [1.36, 5.94, 46.95], [4.7, 5.94, 46.9], [4.12, 7.56, 45.96], [2.18, 7.56, 45.84], [4.93, 7.56, 44.19], [1.37, 7.56, 44.08], [1.95, 5.94, 43.14], [4.12, 5.93, 43.08], [1.36, 5.94, 41.06], [4.7, 5.94, 41.01], [4.12, 7.56, 40.06], [2.18, 7.56, 39.95], [4.93, 7.56, 38.3], [1.37, 7.56, 38.19], [1.95, 5.94, 37.25], [4.12, 5.93, 37.19], [1.35, 5.98, 35.2], [4.7, 5.95, 35.12], [4.14, 7.55, 34.12], [2.2, 7.56, 34.07], [4.98, 7.56, 32.39], [1.42, 7.58, 32.27], [2.03, 5.86, 31.57], [4.28, 6.0, 31.05], [1.15, 9.18, 52.56], [4.64, 9.18, 52.82], [4.11, 1.06, 51.94], [2.18, 1.06, 51.72], [4.94, 1.06, 50.1], [1.35, 1.07, 49.91], [1.96, 9.18, 49.02], [4.14, 9.18, 48.99], [1.36, 9.18, 46.95], [4.7, 9.18, 46.9], [4.12, 1.07, 45.96], [2.18, 1.07, 45.84], [4.93, 1.06, 44.19], [1.37, 1.07, 44.08], [1.95, 9.18, 43.14], [4.12, 9.18, 43.08], [1.36, 9.18, 41.06], [4.7, 9.18, 41.01], [4.12, 1.07, 40.06], [2.18, 1.07, 39.95], [4.93, 1.06, 38.3], [1.37, 1.07, 38.19], [1.95, 9.18, 37.25], [4.12, 9.18, 37.19], [1.38, 9.19, 35.14], [4.73, 9.16, 35.12], [4.14, 1.02, 34.19], [2.19, 1.08, 34.0], [4.97, 1.03, 32.42], [1.38, 1.01, 32.18], [2.04, 9.13, 31.3], [4.25, 9.2, 31.16]], "relaxed_positions_A": [[0.21, 6.91, 7.66], [1.54, 5.68, 7.67], [5.51, 3.32, 8.05], [0.37, 8.79, 7.83], [1.34, 1.52, 8.26], [4.05, 1.09, 8.27], [3.32, 3.77, 8.31], [2.81, 8.91, 8.45], [4.05, 6.74, 8.55], [2.7, 5.4, 9.26], [0.07, 0.42, 9.29], [1.06, 4.32, 9.94], [2.74, 2.34, 10.14], [2.1, 7.17, 10.24], [1.75, 0.13, 10.47], [4.41, 8.94, 10.5], [5.1, 2.09, 10.46], [5.36, 6.79, 10.73], [3.85, 4.76, 10.91], [0.02, 3.71, 11.61], [2.74, 8.56, 11.61], [1.68, 2.71, 12.3], [0.08, 0.63, 12.48], [0.54, 5.37, 12.66], [1.08, 8.22, 12.77], [3.83, 7.25, 12.77], [3.29, 0.35, 12.87], [2.84, 5.09, 13.05], [4.44, 3.01, 13.23], [2.76, 2.02, 13.92], [0.0, 6.89, 13.92], [1.08, 1.03, 14.62], [2.67, 8.69, 14.8], [2.22, 3.69, 14.98], [1.68, 6.54, 15.08], [4.44, 5.57, 15.08], [4.98, 8.41, 15.19], [5.43, 3.41, 15.36], [3.83, 1.33, 15.54], [0.0, 0.34, 16.24], [2.76, 5.21, 16.24], [1.68, 9.09, 16.94], [0.08, 7.01, 17.11], [0.54, 2.01, 17.29], [1.08, 4.86, 17.39], [3.83, 3.89, 17.4], [3.29, 6.73, 17.5], [2.84, 1.73, 17.68], [4.44, 9.39, 17.86], [2.76, 8.4, 18.55], [0.0, 3.53, 18.55], [1.08, 7.41, 19.25], [2.67, 5.33, 19.43], [2.22, 0.33, 19.6], [1.68, 3.17, 19.71], [4.44, 2.21, 19.71], [4.98, 5.05, 19.82], [5.43, 0.05, 19.99], [3.83, 7.71, 20.17], [0.0, 6.72, 20.87], [2.76, 1.85, 20.87], [1.68, 5.73, 21.57], [0.08, 3.65, 21.74], [0.54, 8.39, 21.92], [1.08, 1.49, 22.02], [3.83, 0.53, 22.03], [3.29, 3.37, 22.13], [2.84, 8.11, 22.31], [4.44, 6.03, 22.48], [2.76, 5.04, 23.18], [0.0, 0.17, 23.18], [1.08, 4.05, 23.88], [2.67, 1.97, 24.06], [2.22, 6.71, 24.23], [1.68, 9.55, 24.34], [4.44, 8.59, 24.34], [4.98, 1.71, 24.41], [5.43, 6.43, 24.64], [3.86, 4.33, 24.78], [0.02, 3.35, 25.48], [2.74, 8.22, 25.54], [1.67, 2.28, 26.17], [0.02, 0.23, 26.31], [0.56, 5.05, 26.54], [1.02, 7.86, 26.69], [3.84, 6.89, 26.66], [3.27, 9.63, 26.93], [2.89, 4.78, 26.93], [4.45, 2.56, 27.04], [2.73, 1.64, 27.82], [5.46, 6.46, 27.93], [1.07, 0.69, 28.43], [2.28, 8.37, 28.8], [2.34, 3.35, 28.7], [1.71, 6.07, 28.83], [4.58, 5.02, 28.98], [4.59, 7.66, 29.52], [5.54, 2.68, 29.06], [3.78, 1.11, 29.62], [1.94, 4.62, 30.17], [0.92, 2.5, 52.61], [4.41, 2.5, 52.86], [3.88, 4.12, 51.98], [1.94, 4.12, 51.76], [4.7, 4.12, 50.14], [1.12, 4.12, 49.95], [1.73, 2.5, 49.06], [3.91, 2.5, 49.03], [1.13, 2.5, 47.0], [4.47, 2.5, 46.94], [3.89, 4.12, 46.0], [1.94, 4.12, 45.89], [4.7, 4.12, 44.23], [1.13, 4.12, 44.12], [1.71, 2.5, 43.18], [3.89, 2.5, 43.13], [1.13, 2.5, 41.1], [4.47, 2.5, 41.05], [3.89, 4.12, 40.11], [1.94, 4.12, 39.99], [4.7, 4.12, 38.34], [1.13, 4.12, 38.23], [1.71, 2.5, 37.29], [3.89, 2.5, 37.23], [1.1, 2.44, 35.24], [4.45, 2.5, 35.14], [3.81, 4.14, 34.2], [1.88, 4.11, 34.22], [4.52, 4.13, 32.38], [0.92, 4.04, 32.58], [1.51, 2.64, 31.41], [3.58, 2.39, 31.52], [0.92, 5.75, 52.61], [4.41, 5.75, 52.86], [3.88, 7.37, 51.98], [1.94, 7.37, 51.76], [4.7, 7.37, 50.14], [1.12, 7.37, 49.95], [1.73, 5.75, 49.06], [3.91, 5.75, 49.03], [1.13, 5.75, 47.0], [4.47, 5.75, 46.94], [3.89, 7.37, 46.0], [1.94, 7.37, 45.89], [4.7, 7.37, 44.23], [1.13, 7.37, 44.12], [1.71, 5.75, 43.18], [3.89, 5.75, 43.13], [1.13, 5.75, 41.1], [4.47, 5.75, 41.05], [3.89, 7.37, 40.11], [1.94, 7.37, 39.99], [4.7, 7.37, 38.34], [1.13, 7.37, 38.23], [1.71, 5.75, 37.29], [3.89, 5.75, 37.23], [1.11, 5.79, 35.24], [4.46, 5.74, 35.15], [3.92, 7.35, 34.17], [1.98, 7.37, 34.12], [4.77, 7.38, 32.44], [1.23, 7.48, 32.34], [1.45, 5.68, 31.6], [4.4, 5.85, 30.96], [0.92, 8.99, 52.61], [4.41, 8.99, 52.86], [3.88, 0.88, 51.98], [1.94, 0.88, 51.76], [4.7, 0.88, 50.14], [1.12, 0.88, 49.95], [1.73, 8.99, 49.06], [3.91, 8.99, 49.03], [1.13, 8.99, 47.0], [4.47, 9.0, 46.94], [3.89, 0.88, 46.0], [1.94, 0.88, 45.89], [4.7, 0.88, 44.23], [1.13, 0.88, 44.12], [1.71, 9.0, 43.18], [3.89, 8.99, 43.13], [1.13, 8.99, 41.1], [4.47, 9.0, 41.05], [3.89, 0.88, 40.11], [1.94, 0.88, 39.99], [4.7, 0.88, 38.34], [1.13, 0.88, 38.23], [1.71, 9.0, 37.29], [3.89, 8.99, 37.23], [1.15, 9.0, 35.2], [4.5, 8.97, 35.16], [3.91, 0.84, 34.23], [1.96, 0.88, 34.06], [4.75, 0.88, 32.48], [1.17, 0.84, 32.25], [1.87, 8.99, 31.32], [4.09, 9.03, 31.24]], "largest_force_eV_per_A": 0.07}, "notes_on_the_results": {"warnings": ["LaRhO₃'s bare levels, and so the dipole, are those of its partly filled plane, and may be far from a real surface's. So may the line-up, where the crystals hardly bond.", "The joined cell has next to no gap in r²SCAN, so the offsets depend on how the states there are filled.", "The crystals have begun to react or mix, and the values include that. These atoms have lost at least half of their shortest bonds to their own crystal, and are bonded to the other: 1 O of LaRhO₃ (from Rh to In)."]}, "run_times": ["structure search with the learned potential PET-MAD and D3 (196 atoms): 538 s on 16 vCPUs (AMD EPYC).", "r²SCAN+rVV10 potentials and edges of a bulk crystal in our DFT code, 2 runs (8 to 20 atoms): 4 to 6 s each on 16 vCPUs (AMD EPYC).", "HSE06 band edges of a bulk crystal in our DFT code (20 atoms): 7 s on 60 vCPUs (AMD EPYC).", "HSE06 band edges of a bulk crystal in our DFT code (8 atoms): 22 s on 16 vCPUs (AMD EPYC).", "r²SCAN+rVV10 relaxation of a slab in our DFT code, 5 runs (96 to 196 atoms): 75 to 2,657 s each on 16 vCPUs (Intel Xeon).", "r²SCAN+rVV10 single point of a slab in our DFT code, 5 runs (96 to 196 atoms): 44 to 866 s each on 16 vCPUs (Intel Xeon)."]}